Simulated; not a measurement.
{"formula": "Pt3Ga2As", "space_group": "Cmcm", "property": "orbital make-up of the electronic states", "method": {"name": "r²SCAN, with Löwdin's projections of the states", "program": "our DFT code", "known_error": "In our tests on 61 crystals, our DFT code and VASP agreed within 0.05 eV on a centre and 1 point on a share nine times in ten, but another choice of orbitals often changes a share by 10 to 60% of itself, and typically moves a centre by 0.1 eV, or by 0.3 for an early metal's d and 0.7 for a metal's p."}, "notes": ["Our DFT code projects the states on free atoms' orbitals, made orthogonal by Löwdin's method, and our own script averages over energy, so counts and shares are approximate.", "A shell's centre is the mean energy of the middle 80% of its filled states, over all its element's atoms, and its marks are the means around their 10% and 90% points. Its count includes its share of the bonds, so a formally empty shell has one too.", "Energies are from the Fermi level, and states are counted down to −12 eV, or −17 for Ga 4s, Ga 4p, As 4s and As 4p. A shell may have gaps between its marks, so its centre is a mean and needn't be a level. Weight in a distant band can pull a mark far out, and the centre too.", "Densities of states are of both spins, and are converged to about 5%, except beside narrow peaks and in dips. Those at the Fermi level are averaged over about 0.1 eV, so beside a steep edge they take in its tail.", "The rest of the states lies in shells that aren't named, such as most elements' outer s, or in no orbital, as between the atoms. Most metals' empty p shells aren't projected on, so their neighbours' counts and shares take in part of that weight.", "These states are calculated without spin–orbit coupling, which would split Pt 5d."], "values": {"filled_shells": {"Pt 5d": {"electrons_per_atom": 8.9, "centre_eV": -3.89, "lower_mark_eV": -6.2, "upper_mark_eV": -2.1}, "Ga 4s": {"electrons_per_atom": 1.2, "centre_eV": -6.96, "lower_mark_eV": -9.2, "upper_mark_eV": -2.0}, "Ga 4p": {"electrons_per_atom": 2.0, "centre_eV": -4.18, "lower_mark_eV": -8.3, "upper_mark_eV": -0.8}, "As 4s": {"electrons_per_atom": 1.7, "centre_eV": -11.77, "lower_mark_eV": -13.2, "upper_mark_eV": -3.7}, "As 4p": {"electrons_per_atom": 3.4, "centre_eV": -4.65, "lower_mark_eV": -7.3, "upper_mark_eV": -0.8}}, "states_at_the_fermi_level_per_eV_per_atom": 0.39, "mean_states_per_eV_per_atom_in_ranges_from_the_fermi_level": {"−1.5 to 0 eV": 0.33, "−0.3 to 0 eV": 0.33, "0 to 0.3 eV": 0.38, "0 to 1.5 eV": 0.36}, "shares_at_the_fermi_level_percent": {"Pt 5d": 35, "Ga 4p": 29, "As 4p": 21, "Ga 4s": 6, "As 4s": 3, "the rest": 6}, "states_at_the_fermi_level_per_eV_per_atom_of_its_element": {"Pt 5d": 0.27, "Ga 4s": 0.065, "Ga 4p": 0.34, "As 4s": 0.071, "As 4p": 0.48}}, "structure": {"cell": {"a": 11.564, "b": 6.559, "c": 5.419}, "sites": [["Pt", "4a", 0, 0, 0], ["Pt", "8e", 0.3357, 0, 0], ["Ga", "8g", 0.1719, 0.1608, 0.25], ["As", "4c", 0, 0.6755, 0.25]], "relaxed_in": "r²SCAN", "starting_structure": "a guess, made by putting other elements into a known structure and scaling its cell"}, "ground_state": {"method": "r²SCAN", "program": "our DFT code", "energy_above_hull_meV_per_atom": 71, "magnetic_order": "none"}, "notes_on_the_results": {"notes": ["Within 1.5 eV of the Fermi level the density of states, per eV and atom and averaged over about 0.1 eV, is highest (0.45) at +1.10 eV. Within 1.5 eV of the Fermi level it is lowest (0.29) at +0.40 eV."]}, "run_times": {"this_property": ["Our DFT code, r²SCAN single point with density of states (12 atoms, 252 k-points, 12×12×12 k-mesh for the density of states): 50 s on 16 vCPUs (Intel Xeon)."]}}